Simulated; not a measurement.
{"formula": "Ce2AgS4", "space_group": "Fdd2", "property": "orbital make-up of the electronic states", "method": {"name": "r²SCAN, with Löwdin's projections of the states", "program": "our DFT code", "known_error": "In our tests on 61 crystals, our DFT code and VASP agreed within 0.05 eV on a centre and 1 point on a share nine times in ten, but another choice of orbitals often changes a share by 10 to 60% of itself, and typically moves a centre by 0.1 eV, or by 0.3 for an early metal's d and 0.7 for a metal's p."}, "notes": ["Our DFT code projects the states on free atoms' orbitals, made orthogonal by Löwdin's method, and our own script averages over energy, so counts and shares are approximate.", "A shell's centre is the mean energy of the middle 80% of its filled states, over all its element's atoms, and its marks are the means around their 10% and 90% points. Its count includes its share of the bonds, so a formally empty shell has one too.", "Energies are from the Fermi level, and states are counted down to −12 eV, or −17 for Ce 5d and S 3p. A shell may have gaps between its marks, so its centre is a mean and needn't be a level. Weight in a distant band can pull a mark far out, and the centre too.", "Densities of states are of both spins, and are converged to about 5%, except beside narrow peaks and in dips. Those at the Fermi level are averaged over about 0.1 eV, so beside a steep edge they take in its tail.", "The rest of the states lies in shells that aren't named, such as most elements' outer s, or in no orbital, as between the atoms. Most metals' empty p shells aren't projected on, so their neighbours' counts and shares take in part of that weight.", "The d shell of Ce is wide enough to take in part of the neighbours' states, so its weight in the filled states and at the Fermi level can be too high.", "These states are calculated without spin–orbit coupling, which would split Ce 4f.", "The remaining notes are on the crystal's structure and ground state.", "r²SCAN leaves the 4f electron of trivalent Ce at the Fermi level, which can make an insulator a metal. A partly filled 4f shell has several states in r²SCAN, and a calculation can end in one that is up to 0.1 eV per atom above the lowest.", "r²SCAN can give a metal moments that are too large, or that the real one lacks, and can choose the wrong order."], "caution": "The crystal's structure or ground state is in some doubt; see the notes after the results.", "values": {"filled_shells": {"Ag 4d": {"electrons_per_atom": 9.7, "centre_eV": -4.24, "lower_mark_eV": -5.3, "upper_mark_eV": -2.2}, "Ce 5d": {"electrons_per_atom": 1.9, "centre_eV": null, "lower_mark_eV": null, "upper_mark_eV": -1.6}, "Ce 4f": {"electrons_per_atom": 1.1, "centre_eV": -0.82, "lower_mark_eV": -2.4, "upper_mark_eV": 0.0}, "S 3p": {"electrons_per_atom": 4.6, "centre_eV": -2.58, "lower_mark_eV": -4.7, "upper_mark_eV": -1.2}}, "states_at_the_fermi_level_per_eV_per_atom": 1.06, "mean_states_per_eV_per_atom_in_ranges_from_the_fermi_level": {"−1.5 to 0 eV": 0.58, "−0.3 to 0 eV": 0.49, "0 to 0.3 eV": 0.48, "0 to 1.5 eV": 2.3}, "shares_at_the_fermi_level_percent": {"Ce 4f": 95, "S 3p": 3, "Ce 5d": 1, "Ag 4d": 1, "the rest": 1}, "states_at_the_fermi_level_per_eV_per_atom_of_its_element": {"Ag 4d": 0.04, "Ce 5d": 0.033, "Ce 4f": 3.53, "S 3p": 0.057}}, "structure": {"cell": {"a": 11.232, "b": 13.648, "c": 8.553}, "sites": [["Ag", "8a", 0, 0, 0], ["Ce", "16b", 0.0517, 0.2301, 0.8645], ["S", "16b", 0.0228, 0.1256, 0.5829], ["S", "16b", 0.0886, 0.1413, 0.1637]], "relaxed_in": "r²SCAN", "starting_structure": "a guess, made by putting other elements into another crystal's structure, and relaxing or resizing it with learned potentials"}, "ground_state": {"method": "r²SCAN", "program": "our DFT code", "energy_above_hull_meV_per_atom": 1, "magnetic_order": "ferromagnetic", "kind_of_order_is_decided_in_this_method": false}, "notes_on_the_results": {"notes": ["Part of Ce 5d lies far down, among the s bands, which pull its lower mark down to −12.1 eV, and can pull its centre too, which comes out at −3.98 eV, so neither is given as a value.", "Within 1.5 eV of the Fermi level the density of states, per eV and atom and averaged over about 0.1 eV, is highest (6.71) at +1.20 eV. It stays above half of that from +1.02 to +1.38 eV. Within 1.5 eV of the Fermi level it is lowest (0.023) at +0.35 eV.", "The remaining notes are on the crystal's structure and ground state.", "The magnetic order is undecided, since the lowest states are too close to rank with confidence."]}, "run_times": {"this_property": ["Our DFT code, r²SCAN single point with density of states (14 atoms, 6×6×6 k-mesh, 11×11×11 k-mesh for the density of states, spin-polarised): 5.5 min on 16 vCPUs (AMD EPYC)."]}}